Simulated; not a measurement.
{"material": "Fddd RuAl₂(101) on P2₁2₁2₁ GeF₂(100)", "family": "junctions of semiconductors and insulators", "design": {"substrate": "GeF2", "film": "RuAl2", "fit": 1}, "method": "One abrupt interface between two stoichiometric slabs in vacuum, at 0 K, with the film strained to the substrate. Indices are on the axes of each space group's standard setting. Each crystal was relaxed beforehand in r²SCAN+rVV10 in VASP. The learned potential PET-MAD ranked its faces and endings, and with D3 chose the arrangement, and but for magnetic metals and some other magnets set the film's thinning and inner displacements and each slab's far face, which DFT holds as they are. r²SCAN+rVV10 in our DFT code (PAW, 480 eV, dipole correction) relaxed up to 6 Å on each side of the interface, and the same atoms of each slab alone, for up to three pairs of endings. The values are those of the pair with the highest work of separation less the cost of its two cuts, which is the potential's less what the bare slabs gain in DFT. Band edges are those of the unstrained bulk crystals in HSE06, plus any spin–orbit shift from r²SCAN in VASP, lined up by the atoms' potentials in each slab's middle, and followed to the interface along any field there.", "check_against_measurements": {"summary": "The valence offsets were compared with published measurements on 103 pairs, whatever face was measured, and the conduction offsets on 40, many of them derived from measured gaps. They were 0.91 and 0.93 eV off (root mean square). Half of the valence offsets were within 0.38 eV, but 19 missed by over 1 eV, and the worst by 3.9 eV. Sorted afterwards, those with a face that is said to be made neutral by a partly filled plane, or with a warning of a field, did no better than predicting no change, and those with a gap of over 6 eV were about 1.2 eV off. The work and the dipole are unchecked. About a fifth of the library was added after this comparison: most of its magnets, ordered alloys and semimetals, every crystal of over 24 atoms, and those with Pr, Nd or a noble gas.", "properties": {"valence offset": {"bar": "missed, with a mean error in a change of 0.92 eV, against a bar of 0.35 and 1.76 for predicting no change", "least_change_taken_as_resolved": "0.95 eV"}, "conduction offset": {"bar": "missed, with a mean error in a change of 0.70 eV, against a bar of 0.35 and 1.42 for predicting no change", "least_change_taken_as_resolved": "0.95 eV"}}}, "warnings": ["Nothing tests how far the two crystals would react in time, or whether this interface could be grown. Other faces, endings or oxygen contents can give very different values."], "caution": "Some of these results are doubtful; see the notes after them.", "substrate": {"formula": "GeF2", "space_group": "P2_12_12_1", "lattice_lengths_A": [4.41, 5.09, 7.952], "face": "(100)", "cells_in_the_ending": 1, "outer_planes_before_relaxing": "Ge, F₂ at 0.9 Å, F₂ at 1.4 Å, Ge₂ at 2.2 Å", "on_the_relaxed_bare_face": "each element's outermost atom lies at a depth of 0.0 Å for Ge and 0.6 Å for F", "hse06_gap_eV": 5.14, "r2scan_rvv10_gap_without_spin_orbit_coupling_eV": 4.42, "spin_orbit_coupling_included": true, "bare_ionisation_energy_eV": 6.95, "bare_electron_affinity_eV": 1.81}, "film": {"formula": "RuAl2", "space_group": "Fddd", "lattice_lengths_A": [4.699, 7.963, 8.772], "face": "(101)", "cells_in_the_ending": 1, "outer_planes_before_relaxing": "Ru₂Al₄, Ru₂Al₄ at 2.1 Å", "on_the_relaxed_bare_face": "each element's outermost atom lies at a depth of 0.0 Å for Al and 0.3 Å for Ru", "note": "The lattice lengths are the unstrained crystal's, and the bare levels the strained film's.", "hse06_gap_eV": 0.59, "r2scan_rvv10_gap_without_spin_orbit_coupling_eV": 0.18, "spin_orbit_coupling_included": true, "bare_ionisation_energy_eV": 4.64, "bare_electron_affinity_eV": 4.05}, "fit": "1 cell of RuAl₂(101) on 1 of GeF₂(100), with [10-1] along [010], in 40.5 Å² and 120 atoms; the film is strained by +2.3% and −0.1% in the plane and −0.4% along its normal", "values": {"valence_offset_eV": 3.25, "conduction_offset_eV": -1.3, "work_of_separation_J_per_m2": 1.55, "shortest_distance_across_A": 1.8, "interface_dipole_eV": 0.94, "alignment": "straddling (type I), with the lower conduction edge in RuAl₂ and the higher valence edge in RuAl₂"}, "standard_errors": {}, "definitions": {"valence_offset_eV": "The film's valence edge less the substrate's.", "conduction_offset_eV": "The film's conduction edge less the substrate's.", "work_of_separation_J_per_m2": "The energy to part the interface into two relaxed slabs, with the film still strained.", "shortest_distance_across_A": "The shortest distance between an atom of the substrate and one of the film.", "interface_dipole_eV": "How far joining raises the film's levels against the substrate's, from where a common vacuum level puts them."}, "search": ["the learned potential PET-MAD, with D3's dispersion, relaxed 32 placings, and has a work of separation of 1.67 J/m² for this one", "GeF₂ ends, before relaxing and in one cell of its face, in Ge, F₂ at 0.9 Å, F₂ at 1.4 Å, Ge₂ at 2.2 Å", "RuAl₂ ends, before relaxing and in one cell of its face, in Ru₂Al₄, Ru₂Al₄ at 2.1 Å"], "other_endings": [], "bonding": "shortest distance across 1.80 Å (Al–F, the film's atom first); contacts within 1.17 times their covalent radii and 0.7 Å of both atoms' shortest: Al–F 9.9 per nm² at 1.80–1.99 Å, Ru–Ge 4.9 per nm² at 2.39–2.42 Å, Al–Ge 2.5 per nm² at 2.68 Å", "structure": {"cell_A": [[5.09, 0.0, 0.0], [0.0, 7.952, 0.0], [0.0, 0.0, 57.6]], "symbols": "Ge F F F F Ge Ge F F F F Ge Ge F F F F Ge Ge F F F F Ge Ge F F F F Ge Ge F F F F Ge Ge F F F F Ge Ge F F F F Ge Ge F F F F Ge Ru Ru Al Al Al Al Ru Ru Al Al Al Al Ru Ru Al Al Al Al Ru Ru Al Al Al Al Ru Ru Al Al Al Al Ru Ru Al Al Al Al Ru Ru Al Al Al Al Ru Ru Al Al Al Al Ru Ru Al Al Al Al Ru Ru Al Al Al Al Ru Ru Al Al Al Al", "substrate_atoms": 54, "positions_from_the_learned_potential_A": [[2.65, 5.12, 7.13], [1.27, 6.23, 7.76], [4.54, 0.21, 8.15], [2.06, 3.74, 8.14], [3.81, 5.65, 8.58], [0.03, 2.85, 9.34], [0.02, 6.98, 9.32], [1.28, 1.58, 10.02], [3.04, 7.57, 10.47], [0.54, 4.05, 10.62], [3.83, 2.12, 10.79], [2.56, 4.95, 11.77], [2.55, 0.97, 11.6], [1.35, 6.19, 12.48], [4.64, 0.23, 12.74], [2.07, 3.72, 13.07], [3.9, 5.69, 13.21], [0.04, 2.98, 13.97], [5.05, 6.95, 14.02], [1.2, 1.71, 14.79], [3.02, 7.7, 14.92], [0.47, 4.23, 15.28], [3.74, 2.27, 15.41], [2.51, 4.98, 16.18], [2.58, 1.0, 16.23], [1.35, 6.24, 16.99], [4.62, 0.25, 17.13], [2.07, 3.72, 17.48], [3.9, 5.69, 17.62], [0.04, 2.98, 18.38], [5.05, 6.95, 18.43], [1.2, 1.71, 19.2], [3.02, 7.7, 19.33], [0.47, 4.23, 19.69], [3.74, 2.27, 19.82], [2.51, 4.98, 20.59], [2.58, 1.0, 20.64], [1.35, 6.24, 21.4], [4.84, 0.29, 22.28], [2.1, 3.77, 21.87], [3.91, 5.8, 22.11], [0.22, 2.33, 23.44], [0.19, 6.59, 23.04], [1.8, 1.5, 23.72], [3.1, 6.9, 24.66], [1.0, 3.85, 24.93], [4.56, 1.25, 24.9], [2.39, 4.71, 25.83], [2.89, 0.43, 25.75], [1.31, 5.96, 26.42], [3.92, 7.33, 27.11], [1.75, 4.2, 28.47], [4.2, 5.4, 28.48], [0.71, 1.13, 27.99], [2.93, 7.78, 50.16], [0.38, 1.8, 50.16], [2.91, 2.39, 50.47], [0.37, 7.2, 50.47], [3.03, 5.3, 50.34], [0.49, 4.29, 50.35], [1.84, 3.81, 48.24], [4.39, 5.77, 48.23], [1.79, 6.44, 48.32], [4.34, 3.14, 48.32], [1.86, 1.18, 48.26], [4.41, 0.45, 48.26], [0.71, 7.77, 46.19], [3.25, 1.81, 46.19], [0.7, 2.43, 46.23], [3.24, 7.15, 46.23], [0.74, 5.13, 46.22], [3.29, 4.45, 46.23], [4.67, 3.79, 44.16], [2.12, 5.79, 44.16], [4.66, 6.4, 44.16], [2.12, 3.19, 44.16], [4.67, 1.16, 44.16], [2.12, 0.47, 44.16], [3.53, 7.77, 42.1], [0.99, 1.82, 42.09], [3.53, 2.42, 42.1], [0.99, 7.16, 42.1], [3.53, 5.14, 42.1], [0.99, 4.45, 42.1], [2.4, 3.79, 40.04], [4.94, 5.79, 40.03], [2.39, 6.4, 40.03], [4.94, 3.19, 40.04], [2.4, 1.16, 40.03], [4.94, 0.47, 40.03], [1.26, 7.77, 37.97], [3.81, 1.82, 37.97], [1.26, 2.42, 37.97], [3.81, 7.16, 37.97], [1.26, 5.14, 37.97], [3.81, 4.45, 37.97], [0.13, 3.79, 35.91], [2.67, 5.79, 35.91], [0.12, 6.4, 35.91], [2.67, 3.19, 35.91], [0.13, 1.16, 35.91], [2.67, 0.47, 35.91], [4.08, 7.77, 33.87], [1.54, 1.82, 33.89], [4.08, 2.43, 33.85], [1.56, 7.16, 33.81], [4.05, 5.14, 33.84], [1.5, 4.46, 33.86], [2.95, 3.83, 31.81], [0.42, 5.75, 31.84], [3.06, 6.48, 31.69], [0.48, 3.1, 31.81], [2.85, 1.21, 31.82], [0.28, 0.39, 31.76], [1.74, 7.89, 29.83], [4.41, 1.84, 29.87], [1.99, 2.63, 29.67], [4.07, 7.27, 28.98], [1.72, 5.49, 29.76], [4.36, 4.29, 29.89]], "relaxed_positions_A": [[2.65, 5.12, 7.13], [1.27, 6.23, 7.76], [4.54, 0.21, 8.15], [2.06, 3.74, 8.14], [3.81, 5.65, 8.58], [0.03, 2.85, 9.34], [0.02, 6.98, 9.32], [1.28, 1.58, 10.02], [3.04, 7.57, 10.47], [0.54, 4.05, 10.62], [3.83, 2.12, 10.79], [2.56, 4.95, 11.77], [2.55, 0.97, 11.6], [1.35, 6.19, 12.48], [4.64, 0.23, 12.74], [2.07, 3.72, 13.07], [3.9, 5.69, 13.21], [0.04, 2.98, 13.97], [5.05, 6.95, 14.02], [1.2, 1.71, 14.79], [3.02, 7.7, 14.92], [0.47, 4.23, 15.28], [3.74, 2.27, 15.41], [2.51, 4.98, 16.18], [2.58, 1.0, 16.23], [1.35, 6.24, 16.99], [4.62, 0.25, 17.13], [2.07, 3.72, 17.48], [3.9, 5.69, 17.62], [0.04, 2.98, 18.38], [5.05, 6.95, 18.43], [1.2, 1.71, 19.2], [3.02, 7.7, 19.33], [0.47, 4.23, 19.69], [3.74, 2.27, 19.82], [2.51, 4.98, 20.59], [2.58, 1.0, 20.64], [1.35, 6.24, 21.4], [4.58, 0.14, 21.63], [2.06, 3.72, 21.85], [3.9, 5.59, 22.08], [0.32, 2.82, 23.06], [0.01, 6.82, 22.85], [1.73, 1.7, 23.59], [2.67, 7.29, 24.23], [0.75, 4.03, 24.3], [4.33, 1.41, 24.58], [2.99, 5.72, 25.57], [2.74, 0.95, 25.4], [1.41, 6.11, 26.26], [3.76, 7.26, 26.39], [1.69, 4.17, 28.44], [4.15, 5.47, 28.44], [0.51, 0.88, 27.98], [2.88, 7.8, 50.12], [0.33, 1.81, 50.12], [2.86, 2.41, 50.44], [0.32, 7.22, 50.44], [2.98, 5.32, 50.31], [0.44, 4.31, 50.31], [1.79, 3.83, 48.2], [4.34, 5.79, 48.19], [1.74, 6.46, 48.28], [4.29, 3.16, 48.28], [1.81, 1.2, 48.23], [4.36, 0.47, 48.23], [0.66, 7.79, 46.16], [3.2, 1.83, 46.15], [0.65, 2.45, 46.19], [3.2, 7.17, 46.19], [0.69, 5.15, 46.19], [3.24, 4.47, 46.19], [4.62, 3.81, 44.12], [2.07, 5.81, 44.12], [4.62, 6.41, 44.12], [2.07, 3.21, 44.12], [4.62, 1.18, 44.12], [2.07, 0.49, 44.12], [3.48, 7.79, 42.06], [0.94, 1.83, 42.06], [3.48, 2.44, 42.06], [0.94, 7.18, 42.06], [3.48, 5.16, 42.06], [0.94, 4.46, 42.06], [2.35, 3.81, 40.0], [4.89, 5.81, 40.0], [2.35, 6.41, 40.0], [4.89, 3.21, 40.0], [2.35, 1.18, 40.0], [4.89, 0.49, 40.0], [1.21, 7.79, 37.94], [3.76, 1.83, 37.93], [1.21, 2.44, 37.94], [3.76, 7.18, 37.94], [1.21, 5.16, 37.94], [3.76, 4.46, 37.94], [0.08, 3.81, 35.88], [2.62, 5.81, 35.87], [0.08, 6.41, 35.87], [2.62, 3.21, 35.88], [0.08, 1.18, 35.87], [2.62, 0.49, 35.87], [4.03, 7.78, 33.83], [1.49, 1.84, 33.82], [4.04, 2.45, 33.81], [1.49, 7.18, 33.82], [4.02, 5.15, 33.81], [1.48, 4.47, 33.81], [2.9, 3.85, 31.75], [0.34, 5.78, 31.72], [2.95, 6.46, 31.76], [0.43, 3.14, 31.73], [2.85, 1.21, 31.77], [0.3, 0.46, 31.77], [1.77, 7.84, 29.8], [4.37, 1.82, 29.8], [1.91, 2.55, 29.56], [4.31, 7.11, 29.57], [1.75, 5.41, 29.74], [4.31, 4.25, 29.77]], "largest_force_eV_per_A": 0.033}, "notes_on_the_results": {"warnings": ["The slab of RuAl₂ carries a field, by which its levels are put 0.19 eV lower at the interface than in its middle. The values are less sure for that.", "Alone, the slab of RuAl₂ has states deep in its gap, as a face that isn't fully reconstructed does. Its bare levels, the dipole and the work may therefore be far from a real surface's, and so may the line-up where the crystals hardly bond.", "The joined cell has next to no gap in r²SCAN, so the offsets depend on how the states there are filled.", "The joined cell has rearranged, moving an atom of F in GeF₂ by 2.2 Å, and another search could end elsewhere.", "The crystals have begun to react or mix, and the values include that. These atoms have lost at least half of their shortest bonds to their own crystal, and are bonded to the other: 2 F of GeF₂ (from Ge to Al) and 1 Ge of GeF₂ (from F to Ru)."]}, "run_times": ["structure search with the learned potential PET-MAD and D3 (120 atoms): 422 s on 16 vCPUs (AMD EPYC).", "r²SCAN+rVV10 potentials and edges of a bulk crystal in our DFT code, 2 runs (6 to 12 atoms): 6 s each on 16 vCPUs (AMD EPYC).", "HSE06 band edges of a bulk crystal in our DFT code, 2 runs (6 to 12 atoms): 11 to 12 s each on 16 vCPUs (AMD EPYC, Intel Xeon).", "r²SCAN+rVV10 relaxation of a slab in our DFT code, 4 runs (54 to 120 atoms): 58 to 2,368 s each on 16 vCPUs (Intel Xeon).", "r²SCAN+rVV10 single point of a slab in our DFT code, 3 runs (54 to 120 atoms): 42 to 244 s each on 16 vCPUs (Intel Xeon)."]}